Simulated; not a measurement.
{"series": "Covers on the 0.80 nm (110) film of CoAl (CsCl type)", "what_changes": "the element on its upper face, at 8.9 atoms per nm²", "about": "These values are gathered from the members' own records, and the series may have further members that aren't given here. A pair of members is compared in the methods that have both. The methods disagree on it if two put it in opposite orders, each by more than any stated margin, and it's otherwise too close to tell if one is within that margin. Signs are counted likewise. A percentage is null where the mean size is within the margin. Agreement between methods doesn't show that they're right.", "quantities": [{"quantity": "the change in the ballistic conductance along [001], in % of the bare film's", "methods_and_checks": ["Plane-wave DFT in VASP, for perfect, free-standing cuts through the crystal, relaxed in PBEsol, and scaled to each other method's lattice. The cover has one atom in each repeat of the bare film, or 8.9 per nm². It's perfectly ordered, so it changes the bands but scatters nothing. Its atoms lie 2.8 Å apart, in rows that are 4.0 Å apart and run at 0° to [001] and 90° to [1-10]. Sizes are nominal. The ballistic conductance counts the open channels at 300 K, and isn't a resistivity. It hasn't been checked against measurements."], "members": [{"member": "Cl", "note": "Cl atoms this close in their rows probably repel one another, so they bind more weakly than in a sparser cover, and their overlap may be much of the change in conductance.", "PBEsol": -9.0, "r²SCAN": -2.0, "RPBE": -7.0}, {"member": "F", "PBEsol": -7.0, "r²SCAN": -3.0, "RPBE": -6.0}, {"member": "H", "PBEsol": -24.0, "r²SCAN": -13.0, "RPBE": -22.0}, {"member": "N", "note": "In PBEsol the cover is unstable to its molecules at this coverage.", "PBEsol": -40.0, "r²SCAN": -36.0, "RPBE": -40.0}, {"member": "O", "PBEsol": 6.0, "r²SCAN": 12.0, "RPBE": 8.0}], "agreement": {"margin": 3.0, "all methods": {"on_each_member's_sign": {"agree": 3, "disagree": 0, "too_close_to_tell": 2}, "on_each_pair's_order": {"agree": 9, "disagree": 0, "too_close_to_tell": 1}}, "r²SCAN against PBEsol": {"on_each_member's_sign": {"agree": 3, "disagree": 0, "too_close_to_tell": 2}, "on_each_pair's_order": {"agree": 9, "disagree": 0, "too_close_to_tell": 1}, "mean_difference": 6.4, "mean_absolute_difference_as_percent_of_the_mean_size": 37.2, "mean_absolute_difference_in_changes_between_members_as_percent_of_their_mean_size": 15.6}, "RPBE against PBEsol": {"on_each_member's_sign": {"agree": 5, "disagree": 0}, "on_each_pair's_order": {"agree": 9, "disagree": 0, "too_close_to_tell": 1}, "mean_difference": 1.4, "mean_absolute_difference_as_percent_of_the_mean_size": 8.1, "mean_absolute_difference_in_changes_between_members_as_percent_of_their_mean_size": 4.6}}}, {"quantity": "the change in the ballistic conductance along [1-10], in % of the bare film's", "methods_and_checks": ["Plane-wave DFT in VASP, for perfect, free-standing cuts through the crystal, relaxed in PBEsol, and scaled to each other method's lattice. The cover has one atom in each repeat of the bare film, or 8.9 per nm². It's perfectly ordered, so it changes the bands but scatters nothing. Its atoms lie 2.8 Å apart, in rows that are 4.0 Å apart and run at 0° to [001] and 90° to [1-10]. Sizes are nominal. The ballistic conductance counts the open channels at 300 K, and isn't a resistivity. It hasn't been checked against measurements."], "members": [{"member": "Cl", "note": "Cl atoms this close in their rows probably repel one another, so they bind more weakly than in a sparser cover, and their overlap may be much of the change in conductance.", "PBEsol": -40.0, "r²SCAN": -32.0, "RPBE": -36.0}, {"member": "F", "PBEsol": -21.0, "r²SCAN": -17.0, "RPBE": -20.0}, {"member": "H", "PBEsol": -6.0, "r²SCAN": -14.0, "RPBE": -7.0}, {"member": "N", "note": "In PBEsol the cover is unstable to its molecules at this coverage.", "PBEsol": -20.0, "r²SCAN": -28.0, "RPBE": -22.0}, {"member": "O", "PBEsol": -34.0, "r²SCAN": -36.0, "RPBE": -35.0}], "agreement": {"margin": 3.0, "all methods": {"on_each_member's_sign": {"agree": 5, "disagree": 0}, "on_each_pair's_order": {"agree": 7, "disagree": 1, "too_close_to_tell": 2}}, "r²SCAN against PBEsol": {"on_each_member's_sign": {"agree": 5, "disagree": 0}, "on_each_pair's_order": {"agree": 7, "disagree": 1, "too_close_to_tell": 2}, "mean_difference": -1.2, "mean_absolute_difference_as_percent_of_the_mean_size": 24.8, "mean_absolute_difference_in_changes_between_members_as_percent_of_their_mean_size": 53.7}, "RPBE against PBEsol": {"on_each_member's_sign": {"agree": 5, "disagree": 0}, "on_each_pair's_order": {"agree": 8, "disagree": 0, "too_close_to_tell": 2}, "mean_difference": 0.2, "mean_absolute_difference_as_percent_of_the_mean_size": 7.4, "mean_absolute_difference_in_changes_between_members_as_percent_of_their_mean_size": 17.1}}}]}